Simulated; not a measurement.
{"material": "I4/mmm Bi₂O₂Se(103) on F-43m CdS(110)", "family": "junctions of semiconductors and insulators", "design": {"substrate": "CdS F-43m", "film": "Bi2O2Se", "fit": 1}, "method": "One abrupt interface between two stoichiometric slabs in vacuum, at 0 K, with the film strained to the substrate. Indices are on the axes of each space group's standard setting. Each crystal was relaxed beforehand in r²SCAN+rVV10 in VASP. The learned potential PET-MAD ranked its faces and endings, and with D3 chose the arrangement, and but for magnetic metals and some other magnets set the film's thinning and inner displacements and each slab's far face, which DFT holds as they are. r²SCAN+rVV10 in our DFT code (PAW, 480 eV, dipole correction) relaxed up to 6 Å on each side of the interface, and the same atoms of each slab alone, for up to three pairs of endings. The values are those of the pair with the highest work of separation less the cost of its two cuts, which is the potential's less what the bare slabs gain in DFT. Band edges are those of the unstrained bulk crystals in HSE06, plus any spin–orbit shift, lined up by the atoms' potentials in each slab's middle, and followed to the interface along any field there. The spin–orbit shifts of Bi₂O₂Se are HSE06's own, on that build. They're how far the whole zone's edges move, against the mean potential, when the coupling is turned on. The spin–orbit shifts of CdS are from r²SCAN in VASP.", "check_against_measurements": {"summary": "The valence offsets were compared with published measurements on 103 pairs, whatever face was measured, and the conduction offsets on 40, many of them derived from measured gaps. They were 0.91 and 0.93 eV off (root mean square). Half of the valence offsets were within 0.38 eV, but 19 missed by over 1 eV, and the worst by 3.9 eV. Sorted afterwards, those with a face that is said to be made neutral by a partly filled plane, or with a warning of a field, did no better than predicting no change, and those with a gap of over 6 eV were about 1.2 eV off. The work and the dipole are unchecked. About a fifth of the library was added after this comparison: most of its magnets, ordered alloys and semimetals, every crystal of over 24 atoms, and those with Pr, Nd or a noble gas.", "properties": {"valence offset": {"bar": "missed, with a mean error in a change of 0.92 eV, against a bar of 0.35 and 1.76 for predicting no change", "least_change_taken_as_resolved": "0.95 eV"}, "conduction offset": {"bar": "missed, with a mean error in a change of 0.70 eV, against a bar of 0.35 and 1.42 for predicting no change", "least_change_taken_as_resolved": "0.95 eV"}}}, "known_limit": "Our DFT code often warns that a k-mesh, which is shifted off Γ, lacks the crystal's symmetry. For 107 bulk crystals with that warning, the HSE06 gaps were within 0.1 eV of VASP's. Its effect on the slabs is untested.", "warnings": ["Nothing tests how far the two crystals would react in time, or whether this interface could be grown. Other faces, endings or oxygen contents can give very different values."], "caution": "Some of these results are doubtful; see the notes after them.", "substrate": {"formula": "CdS", "space_group": "F-43m", "lattice_lengths_A": [5.862, 5.862, 5.862], "face": "(110)", "cells_in_the_ending": 1, "outer_planes_before_relaxing": "CdS, CdS at 2.1 Å", "on_the_relaxed_bare_face": "each element's outermost atom lies at a depth of 0.0 Å for S and 0.7 Å for Cd", "hse06_gap_eV": 2.11, "r2scan_rvv10_gap_without_spin_orbit_coupling_eV": 1.5, "spin_orbit_coupling_included": true, "bare_ionisation_energy_eV": 6.7, "bare_electron_affinity_eV": 4.59}, "film": {"formula": "Bi2O2Se", "space_group": "I4/mmm", "lattice_lengths_A": [3.884, 3.884, 12.224], "face": "(103)", "cells_in_the_ending": 1, "outer_planes_before_relaxing": "O, BiSe at 0.6 Å, Bi at 0.9 Å, O at 1.4 Å", "on_the_relaxed_bare_face": "each element's outermost atom lies at a depth of 0.0 Å for O, 0.6 Å for Bi and 0.9 Å for Se", "note": "The lattice lengths are the unstrained crystal's, and the bare levels the strained film's.", "hse06_gap_eV": 0.86, "r2scan_rvv10_gap_without_spin_orbit_coupling_eV": 0.85, "spin_orbit_coupling_included": true, "bare_ionisation_energy_eV": 5.49, "bare_electron_affinity_eV": 4.63}, "fit": "3 cells of Bi₂O₂Se(103) on 4 of CdS(110), with [33-1] along [1-1-1], in 97.2 Å² and 208 atoms; the film is strained by +0.6% and −1.8% in the plane and +1.2% along its normal", "values": {"valence_offset_eV": 0.7, "conduction_offset_eV": -0.56, "work_of_separation_J_per_m2": 0.75, "shortest_distance_across_A": 2.24, "interface_dipole_eV": -0.51, "alignment": "straddling (type I), with the lower conduction edge in Bi₂O₂Se and the higher valence edge in Bi₂O₂Se"}, "standard_errors": {}, "definitions": {"valence_offset_eV": "The film's valence edge less the substrate's.", "conduction_offset_eV": "The film's conduction edge less the substrate's.", "work_of_separation_J_per_m2": "The energy to part the interface into two relaxed slabs, with the film still strained.", "shortest_distance_across_A": "The shortest distance between an atom of the substrate and one of the film.", "interface_dipole_eV": "How far joining raises the film's levels against the substrate's, from where a common vacuum level puts them."}, "search": ["the learned potential PET-MAD, with D3's dispersion, relaxed 32 placings, and has a work of separation of 0.77 J/m² for this one", "CdS ends, before relaxing and in one cell of its face, in CdS, CdS at 2.1 Å", "Bi₂O₂Se ends, before relaxing and in one cell of its face, in O, BiSe at 0.6 Å, Bi at 0.9 Å, O at 1.4 Å"], "other_endings": [], "bonding": "shortest distance across 2.24 Å (O–Cd, the film's atom first); contacts within 1.17 times their covalent radii and 0.7 Å of both atoms' shortest: O–Cd 2.1 per nm² at 2.24–2.27 Å, Se–Cd 2.1 per nm² at 2.68 Å, Bi–S 4.1 per nm² at 2.73–2.95 Å", "structure": {"cell_A": [[8.29, 5.862, 0.0], [-8.29, 5.862, 0.0], [0.0, 0.0, 57.6]], "symbols": "Cd S Cd S Cd S Cd S Cd S Cd S Cd S Cd S Cd S Cd S Cd S Cd S Cd S Cd S Cd S Cd S Cd S Cd S Cd S Cd S Cd S Cd S Cd S Cd S Cd S Cd S Cd S Cd S Cd S Cd S Cd S Cd S Cd S Cd S Cd S Cd S Cd S Cd S Cd S Cd S Cd S Cd S Cd S Cd S O Bi Se Bi O O Bi Se Bi O O Bi Se Bi O O Bi Se Bi O O Bi Se Bi O O Bi Se Bi O O Bi Se Bi O O Bi Se Bi O O Bi Se Bi O O Bi Se Bi O O Bi Se Bi O O Bi Se Bi O O Bi Se Bi O O Bi Se Bi O O Bi Se Bi O O Bi Se Bi O O Bi Se Bi O O Bi Se Bi O O Bi Se Bi O O Bi Se Bi O O Bi Se Bi O O Bi Se Bi O O Bi Se Bi O O Bi Se Bi O", "substrate_atoms": 88, "positions_from_the_learned_potential_A": [[-4.14, 6.3, 7.4], [-2.06, 7.45, 6.75], [-2.07, 8.83, 8.85], [4.15, 4.42, 9.02], [-4.14, 5.91, 11.09], [-2.07, 7.37, 10.99], [-2.07, 8.79, 13.1], [4.15, 4.4, 13.1], [-4.15, 5.86, 15.17], [-2.07, 7.33, 15.17], [-2.07, 8.79, 17.24], [4.15, 4.4, 17.24], [-4.15, 5.86, 19.31], [-2.07, 7.33, 19.31], [-2.07, 8.79, 21.39], [4.15, 4.4, 21.39], [-4.13, 5.9, 23.42], [-2.07, 7.34, 23.45], [-2.22, 8.82, 25.5], [4.1, 4.54, 25.74], [-4.02, 5.65, 27.57], [-2.13, 7.38, 27.53], [0.01, 0.44, 7.4], [2.08, 1.59, 6.75], [2.08, 2.96, 8.85], [0.01, 4.42, 9.02], [0.0, 0.05, 11.09], [2.08, 1.51, 10.99], [2.07, 2.93, 13.1], [-0.0, 4.4, 13.1], [0.0, 0.0, 15.17], [2.07, 1.47, 15.17], [2.07, 2.93, 17.24], [-0.0, 4.4, 17.24], [0.0, 0.0, 19.31], [2.07, 1.47, 19.31], [2.07, 2.93, 21.39], [-0.0, 4.4, 21.39], [0.03, 0.1, 23.36], [2.11, 1.53, 23.53], [2.11, 2.96, 25.67], [0.05, 4.42, 25.6], [0.14, 11.4, 27.27], [-6.15, 7.05, 27.5], [0.01, 6.3, 7.4], [2.08, 7.45, 6.75], [2.08, 8.83, 8.85], [0.01, 10.28, 9.02], [0.0, 5.91, 11.09], [2.08, 7.37, 10.99], [2.07, 8.79, 13.1], [-0.0, 10.26, 13.1], [0.0, 5.86, 15.17], [2.07, 7.33, 15.17], [2.07, 8.79, 17.24], [-0.0, 10.26, 17.24], [0.0, 5.86, 19.31], [2.07, 7.33, 19.31], [2.07, 8.79, 21.39], [-0.0, 10.26, 21.39], [-0.02, 5.83, 23.47], [2.1, 7.23, 23.38], [2.18, 8.92, 25.22], [-0.04, 10.1, 25.21], [0.11, 6.26, 27.28], [2.12, 7.77, 27.46], [4.15, 6.3, 7.4], [-2.06, 1.59, 6.75], [-2.07, 2.96, 8.85], [-4.14, 4.42, 9.02], [4.15, 5.91, 11.09], [-2.07, 1.51, 10.99], [-2.07, 2.93, 13.1], [-4.15, 4.4, 13.1], [4.15, 5.86, 15.17], [-2.07, 1.47, 15.17], [-2.07, 2.93, 17.24], [-4.15, 4.4, 17.24], [4.15, 5.86, 19.31], [-2.07, 1.47, 19.31], [-2.07, 2.93, 21.39], [-4.15, 4.4, 21.39], [4.18, 5.79, 23.51], [6.21, 7.32, 23.45], [-1.94, 2.83, 25.57], [-3.97, 4.35, 25.43], [4.12, 6.21, 27.73], [6.47, 7.14, 27.55], [-2.6, 8.32, 50.85], [-0.39, 8.33, 50.28], [2.03, 6.44, 50.0], [-3.48, 6.16, 50.0], [-1.31, 6.39, 49.46], [-0.1, 8.38, 48.07], [2.17, 8.39, 47.61], [-3.53, 8.49, 47.44], [-0.97, 6.41, 47.17], [1.23, 6.44, 46.64], [2.57, 8.41, 45.26], [-3.47, 6.46, 44.67], [-0.91, 8.42, 44.54], [1.64, 6.44, 44.41], [3.9, 6.45, 43.83], [-3.09, 6.45, 42.41], [-0.83, 6.46, 41.83], [1.72, 8.42, 41.7], [-4.02, 8.4, 41.57], [-1.76, 8.41, 40.98], [-0.46, 6.45, 39.56], [1.8, 6.46, 38.98], [-3.94, 6.46, 38.85], [-1.39, 8.4, 38.72], [0.87, 8.41, 38.14], [2.17, 6.45, 36.72], [-3.86, 8.41, 36.13], [-1.31, 6.46, 36.0], [1.25, 8.4, 35.87], [3.5, 8.41, 35.29], [-3.5, 8.44, 33.91], [-1.11, 8.47, 33.27], [1.3, 6.45, 33.19], [3.87, 8.36, 33.04], [-2.17, 6.5, 32.57], [-0.86, 8.45, 31.01], [1.5, 8.63, 29.97], [3.97, 6.4, 30.41], [-1.82, 6.56, 30.31], [0.32, 6.3, 29.55], [5.69, 6.36, 50.85], [-0.39, 0.51, 50.28], [-6.26, 4.48, 50.0], [4.81, 4.21, 50.0], [-1.31, 10.3, 49.46], [-0.1, 0.56, 48.07], [-6.12, 6.43, 47.61], [4.76, 6.54, 47.44], [-0.97, 10.32, 47.17], [1.23, 10.35, 46.64], [-5.72, 6.45, 45.26], [4.82, 4.5, 44.67], [7.38, 6.46, 44.54], [1.64, 10.35, 44.41], [-4.39, 4.5, 43.83], [5.2, 4.5, 42.41], [-0.83, 10.36, 41.83], [-6.57, 6.46, 41.7], [4.27, 6.44, 41.57], [6.53, 6.45, 40.98], [-0.46, 10.36, 39.56], [1.8, 10.36, 38.98], [4.35, 4.51, 38.85], [6.91, 6.44, 38.72], [-7.42, 6.45, 38.14], [-6.12, 4.5, 36.72], [4.43, 6.46, 36.13], [-1.31, 10.37, 36.0], [-7.04, 6.44, 35.87], [-4.79, 6.45, 35.29], [4.81, 6.46, 33.89], [7.13, 6.49, 33.23], [1.32, 10.32, 33.06], [-4.41, 6.55, 33.04], [6.15, 4.51, 32.42], [7.42, 6.47, 30.97], [-6.64, 6.96, 30.15], [-4.39, 4.51, 29.96], [-1.72, 10.41, 30.19], [0.31, 10.3, 29.22], [-2.6, 4.41, 50.85], [-0.39, 4.42, 50.28], [2.03, 2.53, 50.0], [4.81, 8.12, 50.0], [-1.31, 2.49, 49.46], [-0.1, 4.47, 48.07], [2.17, 4.48, 47.61], [-3.53, 4.59, 47.44], [-0.97, 2.5, 47.17], [1.23, 2.54, 46.64], [2.57, 4.5, 45.26], [-3.47, 2.55, 44.67], [-0.91, 4.51, 44.54], [1.64, 2.54, 44.41], [-4.39, 8.41, 43.83], [-3.09, 2.55, 42.41], [-0.83, 2.55, 41.83], [1.72, 4.51, 41.7], [-4.02, 4.49, 41.57], [-1.76, 4.5, 40.98], [-0.46, 2.55, 39.56], [1.8, 2.55, 38.98], [4.35, 8.42, 38.85], [-1.39, 4.49, 38.72], [0.87, 4.5, 38.14], [2.17, 2.55, 36.72], [-3.86, 4.5, 36.13], [-1.31, 2.56, 36.0], [1.25, 4.49, 35.87], [3.5, 4.5, 35.29], [-3.52, 4.48, 33.87], [-1.31, 4.51, 33.4], [1.3, 2.52, 33.17], [3.92, 4.49, 33.02], [-2.16, 2.54, 32.49], [-0.94, 4.57, 31.19], [1.23, 4.7, 30.72], [-4.33, 8.44, 30.53], [-1.75, 2.54, 30.2], [0.43, 2.84, 29.72]], "relaxed_positions_A": [[-4.14, 6.3, 7.4], [-2.06, 7.45, 6.75], [-2.07, 8.83, 8.85], [4.15, 4.42, 9.02], [-4.14, 5.91, 11.09], [-2.07, 7.37, 10.99], [-2.07, 8.79, 13.1], [4.15, 4.4, 13.1], [-4.15, 5.86, 15.17], [-2.07, 7.33, 15.17], [-2.07, 8.79, 17.24], [4.15, 4.4, 17.24], [-4.15, 5.86, 19.31], [-2.07, 7.33, 19.31], [-2.07, 8.79, 21.39], [4.15, 4.4, 21.39], [-4.13, 5.89, 23.43], [-2.07, 7.33, 23.44], [-2.23, 8.82, 25.48], [4.09, 4.53, 25.74], [-4.03, 5.67, 27.6], [-2.14, 7.4, 27.54], [0.01, 0.44, 7.4], [2.08, 1.59, 6.75], [2.08, 2.96, 8.85], [0.01, 4.42, 9.02], [0.0, 0.05, 11.09], [2.08, 1.51, 10.99], [2.07, 2.93, 13.1], [0.0, 4.4, 13.1], [0.0, 0.0, 15.17], [2.07, 1.47, 15.17], [2.07, 2.93, 17.24], [0.0, 4.4, 17.24], [0.0, 0.0, 19.31], [2.07, 1.47, 19.31], [2.07, 2.93, 21.39], [0.0, 4.4, 21.39], [0.03, 0.1, 23.37], [2.11, 1.53, 23.53], [2.11, 2.95, 25.68], [0.05, 4.42, 25.61], [0.14, 11.36, 27.28], [-6.17, 7.03, 27.5], [0.01, 6.3, 7.4], [2.08, 7.45, 6.75], [2.08, 8.83, 8.85], [0.01, 10.28, 9.02], [0.0, 5.91, 11.09], [2.08, 7.37, 10.99], [2.07, 8.79, 13.1], [0.0, 10.26, 13.1], [0.0, 5.86, 15.17], [2.07, 7.33, 15.17], [2.07, 8.79, 17.24], [0.0, 10.26, 17.24], [0.0, 5.86, 19.31], [2.07, 7.33, 19.31], [2.07, 8.79, 21.39], [0.0, 10.26, 21.39], [-0.02, 5.83, 23.48], [2.1, 7.24, 23.38], [2.19, 8.92, 25.23], [-0.04, 10.09, 25.2], [0.1, 6.28, 27.29], [2.11, 7.78, 27.46], [4.15, 6.3, 7.4], [-2.06, 1.59, 6.75], [-2.07, 2.96, 8.85], [-4.14, 4.42, 9.02], [4.15, 5.91, 11.09], [-2.07, 1.51, 10.99], [-2.07, 2.93, 13.1], [-4.15, 4.4, 13.1], [4.15, 5.86, 15.17], [-2.07, 1.47, 15.17], [-2.07, 2.93, 17.24], [-4.15, 4.4, 17.24], [4.15, 5.86, 19.31], [-2.07, 1.47, 19.31], [-2.07, 2.93, 21.39], [-4.15, 4.4, 21.39], [4.18, 5.79, 23.51], [6.21, 7.33, 23.45], [-1.94, 2.83, 25.59], [-3.97, 4.35, 25.44], [4.11, 6.22, 27.72], [6.47, 7.11, 27.55], [-2.6, 8.31, 50.87], [-0.39, 8.31, 50.3], [2.03, 6.43, 50.02], [-3.48, 6.15, 50.02], [-1.32, 6.38, 49.48], [-0.11, 8.37, 48.09], [2.17, 8.38, 47.63], [-3.53, 8.48, 47.46], [-0.97, 6.4, 47.18], [1.23, 6.43, 46.66], [2.57, 8.4, 45.28], [-3.47, 6.45, 44.69], [-0.91, 8.41, 44.56], [1.64, 6.43, 44.43], [3.9, 6.44, 43.85], [-3.09, 6.44, 42.43], [-0.84, 6.45, 41.85], [1.72, 8.41, 41.72], [-4.02, 8.39, 41.58], [-1.76, 8.4, 41.0], [-0.46, 6.44, 39.58], [1.79, 6.45, 39.0], [-3.94, 6.45, 38.87], [-1.39, 8.39, 38.74], [0.87, 8.4, 38.16], [2.17, 6.44, 36.74], [-3.86, 8.4, 36.15], [-1.31, 6.45, 36.02], [1.24, 8.39, 35.89], [3.5, 8.4, 35.31], [-3.49, 8.43, 33.92], [-1.14, 8.47, 33.28], [1.32, 6.44, 33.2], [3.84, 8.37, 33.08], [-2.17, 6.49, 32.58], [-0.86, 8.44, 31.02], [1.49, 8.67, 30.0], [4.01, 6.41, 30.4], [-1.83, 6.56, 30.32], [0.31, 6.29, 29.55], [5.69, 6.35, 50.87], [-0.39, 0.5, 50.3], [-6.26, 4.47, 50.02], [4.81, 4.2, 50.02], [-1.32, 10.29, 49.48], [-0.11, 0.55, 48.09], [-6.12, 6.42, 47.63], [4.76, 6.53, 47.46], [-0.97, 10.31, 47.18], [1.23, 10.34, 46.66], [-5.72, 6.44, 45.28], [4.82, 4.49, 44.69], [7.38, 6.45, 44.56], [1.64, 10.34, 44.43], [-4.39, 4.49, 43.85], [5.2, 4.49, 42.43], [-0.84, 10.35, 41.85], [-6.57, 6.45, 41.72], [4.27, 6.43, 41.58], [6.53, 6.44, 41.0], [-0.46, 10.35, 39.58], [1.79, 10.35, 39.0], [4.35, 4.5, 38.87], [6.9, 6.43, 38.74], [-7.42, 6.44, 38.16], [-6.12, 4.49, 36.74], [4.43, 6.45, 36.15], [-1.31, 10.36, 36.02], [-7.05, 6.43, 35.89], [-4.79, 6.44, 35.31], [4.82, 6.45, 33.9], [7.09, 6.5, 33.24], [1.35, 10.29, 33.04], [-4.43, 6.54, 33.06], [6.16, 4.5, 32.43], [7.41, 6.47, 30.97], [-6.68, 6.98, 30.18], [-4.37, 4.5, 29.98], [-1.75, 10.41, 30.21], [0.31, 10.29, 29.24], [-2.6, 4.4, 50.87], [-0.39, 4.41, 50.3], [2.03, 2.52, 50.02], [4.81, 8.11, 50.02], [-1.32, 2.48, 49.48], [-0.11, 4.46, 48.09], [2.17, 4.47, 47.63], [-3.53, 4.58, 47.46], [-0.97, 2.49, 47.18], [1.23, 2.53, 46.66], [2.57, 4.49, 45.28], [-3.47, 2.54, 44.69], [-0.91, 4.5, 44.56], [1.64, 2.52, 44.43], [-4.39, 8.4, 43.85], [-3.09, 2.54, 42.43], [-0.84, 2.54, 41.85], [1.72, 4.5, 41.72], [-4.02, 4.48, 41.58], [-1.76, 4.49, 41.0], [-0.46, 2.54, 39.58], [1.79, 2.54, 39.0], [4.35, 8.41, 38.87], [-1.39, 4.48, 38.74], [0.87, 4.49, 38.16], [2.17, 2.54, 36.74], [-3.86, 4.49, 36.15], [-1.31, 2.54, 36.02], [1.24, 4.48, 35.89], [3.5, 4.49, 35.31], [-3.52, 4.47, 33.89], [-1.32, 4.51, 33.41], [1.32, 2.49, 33.16], [3.91, 4.48, 33.04], [-2.16, 2.54, 32.49], [-0.93, 4.57, 31.21], [1.21, 4.72, 30.72], [-4.32, 8.43, 30.53], [-1.78, 2.54, 30.21], [0.43, 2.84, 29.72]], "largest_force_eV_per_A": 0.044}, "notes_on_the_results": {"warnings": ["The comparison with measurements had no search of the whole zone, and took every spin–orbit shift from r²SCAN, so it doesn't test how the edges of Bi₂O₂Se are found here."]}, "run_times": ["structure search with the learned potential PET-MAD and D3 (208 atoms): 333 s on 16 vCPUs (Intel Xeon).", "r²SCAN+rVV10 potentials and edges of a bulk crystal in our DFT code, 2 runs (2 to 5 atoms): 5 to 13 s each on 16 vCPUs (AMD EPYC, Intel Xeon).", "HSE06 band edges of a bulk crystal in our DFT code, 2 runs (2 to 5 atoms): 6 to 7 s each on 16 vCPUs (AMD EPYC, Intel Xeon).", "r²SCAN+rVV10 relaxation of a slab in our DFT code, 3 runs (88 to 208 atoms): 43 to 958 s each on 16 vCPUs (AMD EPYC, Intel Xeon).", "r²SCAN+rVV10 single point of a slab in our DFT code, 3 runs (88 to 208 atoms): 32 to 221 s each on 16 vCPUs (AMD EPYC).", "HSE06 band edges of CdS, at listed points and over the zone, in our DFT code (2 atoms): 10 s on 16 vCPUs (AMD EPYC).", "HSE06 band edges of Bi₂O₂Se, at listed points and over the zone, in our DFT code (5 atoms): 14 s on 16 vCPUs (AMD EPYC).", "HSE06 band edges of Bi₂O₂Se over the zone, without and with spin–orbit coupling, each started from r²SCAN, in our DFT code (5 atoms): 34 s on 16 vCPUs (Intel Xeon)."]}